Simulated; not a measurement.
{"formula": "Rb4RhSbBr12", "space_group": "P4/mmm", "property": "Bader charges", "method": {"name": "r²SCAN+rVV10, with Bader's analysis of the density", "program": "our DFT code", "known_error": "In our tests on over 100 crystals, our DFT code's and VASP's mean charges of an element differed by 0.01 e in the median, and by about 0.3 e at most, in perchlorates, where our DFT code's match a calculation with all the electrons."}, "notes": ["A Bader charge is not an oxidation state: in a salt it's usually smaller, and in an alloy it also counts how the atoms share the space.", "Our own script averages the atoms' charges, and gives any maximum of the density on a bond between two like atoms of a non-metal or metalloid to those atoms.", "Electrons between the atoms, as in an electride, count as an atom's unless the density has a maximum there.", "The values leave out spin–orbit coupling.", "The remaining notes are on the crystal's structure and ground state.", "Without a U, r²SCAN+rVV10 can turn an insulating oxide or halide with moments into a metal.", "r²SCAN+rVV10 can give a metal moments that are too large, or that the real one lacks, and can choose the wrong order."], "structure": {"cell": {"a": 7.373, "c": 10.443}, "sites": [["Rb", "4i", 0, 0.5, 0.2281], ["Rh", "1a", 0, 0, 0], ["Sb", "1d", 0.5, 0.5, 0.5], ["Br", "2g", 0, 0, 0.2395], ["Br", "2h", 0.5, 0.5, 0.2512], ["Br", "4j", 0.2394, 0.2394, 0], ["Br", "4k", 0.2512, 0.2512, 0.5]], "relaxed_in": "r²SCAN+rVV10", "starting_structure": "a guess, made by putting other elements into another crystal's structure, and relaxing or resizing it with learned potentials"}, "values": {"mean_charges_e": {"Rb": 0.86, "Rh": 0.75, "Sb": 1.76, "Br": -0.5}, "mean_basin_volumes_Å3": {"Rb": 28.1, "Rh": 14.5, "Sb": 15.4, "Br": 35.4}}, "ground_state": {"method": "r²SCAN+rVV10", "program": "our DFT code", "energy_above_hull_meV_per_atom": 0, "magnetic_order": "ferromagnetic", "kind_of_order_is_decided_in_this_method": false}, "notes_on_the_results": {"notes": ["The remaining notes are on the crystal's structure and ground state.", "The ground state's Fermi level lies about 0.6 eV below a gap of about 1.1 eV, with 2 holes between them for every 18 atoms.", "Spin–orbit coupling takes the ground state's density of states at the Fermi level from 0.20 to 0.29 per eV per atom."]}, "run_times": {"this_property": ["Our DFT code, r²SCAN+rVV10 single point with Bader charges (18 atoms, 392 k-points, spin-polarised): 1.8 min on 16 vCPUs (Intel Xeon)."]}}